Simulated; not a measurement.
{"formula": "Nb3WMo4", "space_group": "P4/mmm", "property": "orbital make-up of the electronic states", "method": {"name": "r²SCAN, with Löwdin's projections of the states", "program": "our DFT code", "known_error": "In our tests on 61 crystals, our DFT code and VASP agreed within 0.05 eV on a centre and 1 point on a share nine times in ten, but another choice of orbitals often changes a share by 10 to 60% of itself, and typically moves a centre by 0.1 eV, or by 0.3 for an early metal's d and 0.7 for a metal's p."}, "notes": ["Our DFT code projects the states on free atoms' orbitals, made orthogonal by Löwdin's method, and our own script averages over energy, so counts and shares are approximate.", "A shell's centre is the mean energy of the middle 80% of its filled states, over all its element's atoms, and its marks are the means around their 10% and 90% points. Its count includes its share of the bonds, so a formally empty shell has one too.", "Energies are from the Fermi level, and states are counted down to −17 eV. A shell may have gaps between its marks, so its centre is a mean and needn't be a level. Weight in a distant band can pull a mark far out, and the centre too.", "Densities of states are of both spins, and are converged to about 5%, except beside narrow peaks and in dips. Those at the Fermi level are averaged over about 0.1 eV, so beside a steep edge they take in its tail.", "The rest of the states lies in shells that aren't named, such as most elements' outer s, or in no orbital, as between the atoms. Most metals' empty p shells aren't projected on, so their neighbours' counts and shares take in part of that weight.", "These states are calculated without spin–orbit coupling, which would split W 5d."], "caution": "The crystal's structure or ground state is in some doubt; see the notes after the results.", "structure": {"cell": {"a": 4.529, "c": 6.406}, "sites": [["Nb", "1a", 0, 0, 0], ["Nb", "1b", 0, 0, 0.5], ["Nb", "1c", 0.5, 0.5, 0], ["W", "1d", 0.5, 0.5, 0.5], ["Mo", "4i", 0, 0.5, 0.2528]], "relaxed_in": "r²SCAN", "starting_structure": "a guess, made by putting other elements into another crystal's structure, and relaxing or resizing it with learned potentials"}, "values": {"filled_shells": {"Nb 4d": {"electrons_per_atom": 4.2, "centre_eV": -2.24, "lower_mark_eV": -4.1, "upper_mark_eV": -0.7}, "W 5d": {"electrons_per_atom": 4.8, "centre_eV": -2.53, "lower_mark_eV": -4.1, "upper_mark_eV": -0.9}, "Mo 4d": {"electrons_per_atom": 5.2, "centre_eV": -2.22, "lower_mark_eV": -4.0, "upper_mark_eV": -0.7}}, "states_at_the_fermi_level_per_eV_per_atom": 0.52, "mean_states_per_eV_per_atom_in_ranges_from_the_fermi_level": {"−1.5 to 0 eV": 1.16, "−0.3 to 0 eV": 0.57, "0 to 0.3 eV": 0.48, "0 to 1.5 eV": 0.5}, "shares_at_the_fermi_level_percent": {"Mo 4d": 49, "Nb 4d": 24, "W 5d": 7, "the rest": 19}, "states_at_the_fermi_level_per_eV_per_atom_of_its_element": {"Nb 4d": 0.34, "W 5d": 0.31, "Mo 4d": 0.52}}, "ground_state": {"method": "r²SCAN", "program": "our DFT code", "energy_above_hull_meV_per_atom": 1, "magnetic_order": "none"}, "notes_on_the_results": {"notes": ["Within 1.5 eV of the Fermi level the density of states, per eV and atom and averaged over about 0.1 eV, is highest (1.80) at −1.00 eV. It stays above half of that from −2.68 to −0.48 eV, which reaches beyond those 1.5 eV. Within 1.5 eV of the Fermi level it is lowest (0.35) at +0.80 eV.", "The remaining notes are on the crystal's structure and ground state.", "Learned potentials relaxed some other structures of this formula and put them higher, and DFT didn't calculate them, so one may still be lower."]}, "run_times": {"this_property": ["Our DFT code, r²SCAN single point with density of states (8 atoms, 384 k-points, 2,250-point k-mesh for the density of states): 13 s on 16 vCPUs (AMD EPYC)."]}}